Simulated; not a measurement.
{"formula": "GaCr2Ti2S8", "space_group": "Imm2", "property": "plasma frequency and Fermi velocity", "method": {"name": "r²SCAN", "program": "The DFT code and BoltzTraP2 26.3.1", "known_error": "In our tests on 28 metals, its plasma frequencies missed the measured ones by 13% in the median and were mostly too high, most of all in the magnets Fe and FeSn, at 1.7 and 2.6 times the measured."}, "notes": ["BoltzTraP2 interpolated the bands from 343 irreducible k-points. The sums over the Fermi surface are at 300 K, without spin–orbit coupling. The plasma frequency is Drude's, unscreened. All electrons are taken to have one mean free path λ, which isn't calculated. Correlations that make electrons heavier are left out.", "These are the figures of the magnetic order that is given, and can change much with that order.", "The remaining notes are on the crystal's structure and ground state.", "Without a U, r²SCAN can turn an insulating sulfide or selenide with moments into a metal, as r²SCAN did GaV₄S₈ in our tests, though most such metals had no gap in HSE06 either.", "r²SCAN can give a metal moments that are too large, or that the real one lacks, and can choose the wrong order."], "caution": "Some of these results are doubtful; see the notes after them.", "values": {"plasma_frequency_eV": 0.54, "rms_fermi_velocity_1e5_m_per_s": 1.77, "resistivity_times_mean_free_path_1e-16_ohm_m2": 451, "lowest_plasma_frequency_eV": 0.52, "highest_plasma_frequency_eV": 0.57, "resistivity_times_mean_free_path_along_best_axis_1e-16_ohm_m2": 317, "resistivity_times_mean_free_path_along_worst_axis_1e-16_ohm_m2": 753, "spin_polarisation_of_current_percent": -76}, "structure": {"cell": {"a": 7.027, "b": 7.087, "c": 9.857}, "sites": [["Ga", "2a", 0, 0, 0], ["Cr", "4d", 0, 0.2419, 0.3739], ["Ti", "4c", 0.2168, 0, 0.5983], ["S", "4c", 0.2352, 0, 0.364], ["S", "4c", 0.2668, 0, 0.8617], ["S", "4d", 0, 0.2509, 0.6158], ["S", "4d", 0, 0.2703, 0.1265]], "relaxed_in": "r²SCAN", "starting_structure": "a guess, made by putting other elements into another crystal's structure, and relaxing or resizing it with learned potentials"}, "ground_state": {"method": "r²SCAN", "program": "dft", "energy_above_hull_meV_per_atom": 0, "magnetic_order": "ferromagnetic"}, "notes_on_the_results": {"notes": ["The plasma frequency is 0.57 eV along b, 0.53 along c and 0.52 along a, with a root mean square of 0.54.", "The resistivity times λ is 317 × 10⁻¹⁶ Ω m² along b, 461 along a and 753 along c, with a harmonic mean of 451.", "The mean plasma frequency is 0.19 eV for the majority spin and 0.51 eV for the minority spin, which add in squares. In these sums the two spins have 0.06 and 0.01 states per eV and atom, with root-mean-square velocities of 0.67 and 4.17 × 10⁵ m/s. With one relaxation time, the current's spin polarisation is 76%, in favour of the minority spin.", "In this method it has few carriers, whose number rests on a slight overlap of the bands, so these figures are only rough."]}, "run_times": {"this_property": ["r²SCAN single point with band energies, 5 runs (13 atoms, 384 k-points, spin-polarised): from 35 s (bands at 58 k-points) to 81 s (bands at 320 k-points) on 16 vCPUs (AMD EPYC), summing to 5.2 min.", "BoltzTraP2, band interpolation and Boltzmann transport, 3 runs (13 atoms, 5 bands): from 3 s (58 irreducible k-points) to 4 s (343 irreducible k-points) on 4 vCPUs (AMD EPYC), summing to 10 s.", "Together these used 84 vCPU-minutes."]}}